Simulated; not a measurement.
{"film": "amorphous In–Ga–Zn oxide (In:Ga:Zn = 1:1:2)", "defect": "two H in an oxygen vacancy", "series": "Pairs of H in oxygen vacancies in amorphous In–Ga–Zn oxide (In:Ga:Zn = 1:1:2), from site to site", "method": "Plane-wave PAW DFT in our DFT code, at the one k-point (¼, ¼, ¼) and at the film's own fixed lattice. r²SCAN found the structures, with the middle of a smooth cutoff at 330 eV in the searches and then at 540 eV. HSE06, DD-PBE0 and HISS are single points at those structures, at 510 eV. DD-PBE0 has 1/ε∞ = 0.28 of exact exchange, by the film's calculated ε∞, and HISS is a double range-separated hybrid. An even number of electrons was relaxed without spin, and then tested for a lower magnetic state in r²SCAN, but in the hybrids only at saddles with a narrow gap. \"HSE06, relaxed\" is no single point, but has each structure converged again in HSE06. At each charge DFT relaxed starting structures about the site, and for a full shell that stayed there a learned potential proposed more. The lowest form at the site was taken, which needn't be the lowest in the cell. Where hops were searched, it then settled, step by step, into any lower minimum that it reaches with its electrons kept, either over less than 0.2 eV or, if that minimum is no hop away, by a way no higher than its lowest hop. Values are for the settled form unless they say otherwise. At charge 0 only forms with both H on metals were searched, and others may lie lower. At +2, which was searched less widely, the pair is H₂, or one H on metal with a hydroxyl near it. A hop moves an O or H by over 1.5 Å to another site, or changes what an H is bonded to. It keeps any trapped electrons at every minimum and saddle on its way, and in r²SCAN has a barrier back of at least 0.15 eV. Its barrier is r²SCAN's highest saddle over the start, with no zero-point energy or correction for images. Where it has several, those within 0.1 eV of that one were tested too, and some lower ones, as where its prefactor is large. Its rate adds the waiting time over any of them that lengthens the wait by a quarter or more in some method. An untested one may still be the slowest. A rate is along that one way, and counts no time in any minimum but the start. A hop's end may fall further. A single hop may be undone, so these aren't the activation energies of diffusion. Climbing-image nudged elastic bands (NEBs) ran towards the likeliest neighbouring minima. A saddle was sought at each hump, and any that converged was relaxed down both sides, until saddles, or NEBs with no hump, joined the two ends, or a few rounds had run. The lowest hops found are given, with each sort of end in turn. Rates are from harmonic transition-state theory with quantum modes and no thermal expansion, times Skodje and Truhlar's tunnelling factor for a parabolic barrier. A prefactor is one saddle's rate divided by exp(−barrier/kT), so it includes the zero-point energy, which the barrier leaves out. Every method's rate has r²SCAN's prefactor, in which any other mode within 15 cm⁻¹ of zero counts as 15. The modes are the whole cell's, at the lower cutoff. Structures and charges are r²SCAN's. In, Ga and Zn count as bonded to O within 2.65, 2.35 and 2.5 Å, and to H within 2.45, 2.2 and 2.25. A bond to O is broken or made if it passes that by 0.15 Å on both sides. Coordinates are in Å from the O, the vacant site, the H or the middle of two H.", "film's_making": "The film is modelled by 8 cubic, periodic and stoichiometric cells of 162 atoms, with no surface and no hydrogen of their own. A learned potential cooled each from a melt, at 30 K/ps from 1,900 to 700 K, at no pressure. Most compositions were cooled more slowly, but those like this one then tend to crystallise. r²SCAN relaxed the cells to zero pressure, though a cube keeps a shear stress of about 1 GPa, and aged them: it put a vacancy (neutral, and +2) or a proton at each O, or a hydride beside each metal atom, relaxed, undid that and relaxed again, and kept any form that was over 0.04 eV lower with no O–O or metal–metal bond. A wider search can still find lower ones. A sputtered or ALD film isn't made so, and its structure may differ.", "known_errors": "At 34 sites r²SCAN's search was repeated with twice the effort and another seed. Of their 50 lowest barriers, 37 stayed within 0.05 eV. The rest moved by a median of 24%, and three several-fold, mostly as the defect began in another form. At the full cutoff and with opposite finite differences, 12 hops' r²SCAN prefactors moved by 0.08 of a decade (root mean square; 20%), but the harmonic approximation itself wasn't tested. Converged again in cells eight times as large, in r²SCAN at the lower cutoff, 61 barriers moved by 0.10 eV (root mean square; 12% of their mean), and most where the defect rearranges the film widely. Nine more had saddles whose filled level lay over r²SCAN's conduction edge or within 0.3 eV of it, and at least four of those ionised. Even with their electrons kept at the defect, the nine fell by 25% on average (17% in HSE06 at those structures), and two by over 75%. At the same structures, 31 r²SCAN barriers differed in VASP by 0.05 eV (root mean square; 6%). Against the RPA at the same structures, 36 barriers of defects with H were on average 12% lower in r²SCAN, and 7 to 8% in HSE06 and DD-PBE0, while HISS's scattered by 12%. For 24 of bare vacancies, the root mean square difference was 5% in HSE06 and DD-PBE0, 10% in r²SCAN and 14% in HISS.", "lab_check": "We found no measured barrier or rate that is known to be this defect's, so these values are unchecked. Models of films' anneals and transistors' drift that were built on like calculations have missed their tests against measurements.", "cell": {"atoms": "In18 Ga18 Zn36 O90", "side_Å": 12.8, "film's_density_g/cm³": 5.67}, "site": "cell 6, site 116 (InZn3), an O that was chosen at random, apart from its cell's others", "charges": [{"charge": "0", "start": {"vacant_O_site_in_the_perfect_film": {"its_metals_(and_how_many_O_each_has)": "Zn at 1.93 Å (4 O), Zn at 2.01 Å (5 O), In at 2.08 Å (5 O), Zn at 2.11 Å (4 O)", "Bader_charge_e": -1.27, "electron's_potential_energy_over_the_mean_at_O_eV": 0.13}, "hydrogen_is": "two H on metals", "hydrogen": [{"nearest_O_Å": 2.672, "its_metals": "Zn at 1.69 Å (4 O), Zn at 1.71 Å (3 O)", "other_H_Å": 2.533, "Bader_charge_e": -0.46}, {"nearest_O_Å": 2.439, "its_metals": "In at 1.73 Å (4 O), Zn at 1.88 Å (3 O)", "other_H_Å": 2.533, "Bader_charge_e": -0.37}]}, "search": "91 relaxations at neighbouring places, 26 NEBs and 29 saddles", "ionising": "It can give electrons to the conduction band, as it becomes one H on metal and a hydroxyl. In r²SCAN the lowest such way found has its top 1.67 eV over the start. That is only an upper bound, and has no rate, since the band lies well over its true edge at this k-point.", "hops": [{"hop": "from two H on metals to one H on metal and a hydroxyl", "saddles_on_the_way": 2, "H_moves_Å": [0.15, 1.97], "film's_change": {"furthest_move": "Zn by 1.41 Å", "move_over_0.5_Å": "2 Zn and 1 In", "bonds_broken": "2 In–O", "bonds_made": "2 Zn–O"}, "saddle": {"its_unstable_mode_moves_most": "H", "hydrogen": [{"nearest_O_Å": 2.729, "its_metals": "Zn at 1.72 Å (4 O), In at 1.89 Å (3 O)", "other_H_Å": 3.419, "Bader_charge_e": -0.45}, {"nearest_O_Å": 1.431, "next_O_Å": 2.62, "between_those_O_Å": 3.16, "nearest_O's_metals": "Ga at 1.87 Å (4 O), Zn at 2.05 Å (5 O), In at 2.13 Å (6 O)", "its_metals": "In at 1.83 Å (3 O)", "other_H_Å": 3.419, "Bader_charge_e": 0.03}], "atoms_within_3.5_Å_of_the_moving_H_xyz": "H 0.00 0.00 0.00; O -1.41 -0.20 0.14; In 1.52 -0.09 -1.01; Ga -1.04 -2.01 0.45; Zn -1.77 0.39 -1.79; O -0.05 1.56 -2.11; O 0.22 -1.85 1.87; Zn 0.77 2.36 1.07; O -1.11 2.61 0.92; O 1.94 1.24 2.05; In -2.53 0.93 1.56; O -1.32 -1.34 -2.49; Zn -1.10 2.84 -1.00; O 0.14 -3.26 -0.32; O -1.08 0.32 3.11; In 0.99 -0.37 3.16; H 2.97 1.09 -1.29; O 3.03 -1.66 0.22", "imaginary_wavenumber_cm⁻¹": 826}, "end": {"hydrogen_is": "one H on metal and a hydroxyl", "hydrogen": [{"nearest_O_Å": 2.722, "its_metals": "Zn at 1.66 Å (4 O), In at 2.01 Å (2 O)", "other_H_Å": 4.025, "Bader_charge_e": -0.46}, {"nearest_O_Å": 0.991, "next_O_Å": 2.54, "between_those_O_Å": 2.89, "nearest_O's_metals": "Ga at 1.93 Å (4 O), In at 2.19 Å (6 O), Zn at 2.19 Å (5 O)", "other_H_Å": 4.025, "Bader_charge_e": 0.51}], "trapped_electrons": {"of_the_highest_filled_level": "In with 2 O has 28% (and gains 1.02 e)"}}, "end_over_the_start_eV": {"r²SCAN": -0.01, "HSE06": -0.1, "DD-PBE0": -0.08, "HISS": 0.01, "HSE06, relaxed": -0.1}, "barrier_eV": {"r²SCAN": 0.5, "HSE06": 0.5, "DD-PBE0": 0.52, "HISS": 0.62, "HSE06, relaxed": 0.5}, "barrier's_range_across_methods": {"eV": 0.12, "percent_of_their_mean": 23}, "zero-point_change_eV": -0.06, "rates": {"100 °C": {"prefactor_THz": 200.0, "log10_of_the_rate_per_second": {"r²SCAN": 7.6, "HSE06": 7.6, "DD-PBE0": 7.2, "HISS": 5.9, "HSE06, relaxed": 7.5}, "range_in_decades": 1.7, "H's_rate_over_D's": 2.4}, "250 °C": {"prefactor_THz": 120.0, "log10_of_the_rate_per_second": {"r²SCAN": 9.3, "HSE06": 9.3, "DD-PBE0": 9.0, "HISS": 8.1, "HSE06, relaxed": 9.2}, "range_in_decades": 1.2, "H's_rate_over_D's": 1.9}, "400 °C": {"prefactor_THz": 89.0, "log10_of_the_rate_per_second": {"r²SCAN": 10.2, "HSE06": 10.2, "DD-PBE0": 10.0, "HISS": 9.3, "HSE06, relaxed": 10.2}, "range_in_decades": 0.9, "H's_rate_over_D's": 1.6}}, "notes": ["At the end, in r²SCAN, the highest filled level lies over the conduction edge or within 0.3 eV of it, so in a larger cell the band may take its electrons."]}, {"hop": "from two H on metals to H₂", "saddles_on_the_way": 1, "H_moves_Å": [1.78, 3.83], "film's_change": {"furthest_move": "In by 0.45 Å", "bonds_made": "1 Zn–O"}, "saddle": {"its_unstable_mode_moves_most": "H", "hydrogen": [{"nearest_O_Å": 2.51, "its_metals": "Zn at 1.57 Å (3 O)", "other_H_Å": 1.161, "Bader_charge_e": -0.28}, {"nearest_O_Å": 2.742, "its_metals": "Zn at 1.70 Å (3 O), In at 1.90 Å (4 O)", "other_H_Å": 1.161, "Bader_charge_e": -0.21}], "atoms_within_3.5_Å_of_the_moving_H_xyz": "H 0.00 0.00 0.00; H 0.71 0.84 -0.37; Zn 0.82 -0.82 1.24; In -1.51 -1.07 -0.47; Zn 0.82 1.93 -1.49; O -2.27 0.76 -1.33; O 2.38 0.36 1.45; O -0.09 0.39 2.80; O -0.42 -1.91 -2.11; Zn -1.32 1.70 2.09; O -0.69 2.99 0.81; O 1.09 -2.61 1.59; O 0.49 0.95 -3.23", "imaginary_wavenumber_cm⁻¹": 492}, "end": {"hydrogen_is": "H₂", "hydrogen": [{"nearest_O_Å": 2.542, "other_H_Å": 0.75, "Bader_charge_e": -0.03}, {"nearest_O_Å": 2.377, "other_H_Å": 0.75, "Bader_charge_e": 0.01}], "trapped_electrons": {"of_the_highest_filled_level": "In with 3 O has 20% (and gains 0.80 e), Zn with 3 O has 15% (and gains 0.34 e)", "closest_of_those_metals": "In–Zn at 2.56 Å, against 3.25 in the perfect film"}}, "end_over_the_start_eV": {"r²SCAN": -0.4, "HSE06": -0.38, "DD-PBE0": -0.36, "HISS": -0.3, "HSE06, relaxed": -0.37}, "barrier_eV": {"r²SCAN": 0.94, "HSE06": 1.06, "DD-PBE0": 1.1, "HISS": 1.2, "HSE06, relaxed": 1.06}, "barrier's_range_across_methods": {"eV": 0.27, "percent_of_their_mean": 25}, "zero-point_change_eV": -0.06, "rates": {"100 °C": {"prefactor_THz": 34.0, "log10_of_the_rate_per_second": {"r²SCAN": 0.9, "HSE06": -0.8, "DD-PBE0": -1.4, "HISS": -2.7, "HSE06, relaxed": -0.8}, "range_in_decades": 3.6, "H's_rate_over_D's": 1.9}, "250 °C": {"prefactor_THz": 23.0, "log10_of_the_rate_per_second": {"r²SCAN": 4.3, "HSE06": 3.1, "DD-PBE0": 2.7, "HISS": 1.7, "HSE06, relaxed": 3.1}, "range_in_decades": 2.6, "H's_rate_over_D's": 1.6}, "400 °C": {"prefactor_THz": 19.0, "log10_of_the_rate_per_second": {"r²SCAN": 6.3, "HSE06": 5.3, "DD-PBE0": 5.0, "HISS": 4.3, "HSE06, relaxed": 5.3}, "range_in_decades": 2.0, "H's_rate_over_D's": 1.5}}}, {"hop": "H moves among the metals", "saddles_on_the_way": 3, "H_moves_Å": [3.02, 1.5], "film's_change": {"furthest_move": "O by 0.72 Å", "move_over_0.5_Å": "2 O and 1 Zn", "bonds_broken": "1 Zn–O", "bonds_made": "2 Zn–O"}, "saddle": {"its_unstable_mode_moves_most": "H", "hydrogen": [{"nearest_O_Å": 2.548, "its_metals": "Zn at 1.74 Å (4 O)", "other_H_Å": 3.56, "Bader_charge_e": -0.48}, {"nearest_O_Å": 2.715, "its_metals": "Zn at 1.65 Å (3 O), In at 1.90 Å (4 O)", "other_H_Å": 3.56, "Bader_charge_e": -0.44}], "atoms_within_3.5_Å_of_the_moving_H_xyz": "H 0.00 0.00 0.00; Zn -1.41 -0.72 -0.70; O -2.20 1.05 -0.73; O -0.39 -2.37 -0.94; Zn 1.19 -0.64 -2.23; O -0.03 2.52 1.01; Zn 0.92 1.26 2.28; O 2.27 0.80 -1.38; In 1.21 2.44 -0.68; O 2.56 0.50 1.59; Zn -1.96 2.14 0.97; In 1.06 -2.91 0.43; O 2.44 -1.83 -0.97; Ga 3.23 -0.30 -0.09; O -0.03 0.77 -3.17; Zn -1.36 1.93 -2.38; O -2.95 -1.80 0.21", "imaginary_wavenumber_cm⁻¹": 190}, "end": {"hydrogen_is": "two H on metals", "hydrogen": [{"nearest_O_Å": 2.419, "its_metals": "In at 1.85 Å (5 O), Zn at 2.19 Å (5 O)", "other_H_Å": 4.11, "Bader_charge_e": -0.43}, {"nearest_O_Å": 2.749, "its_metals": "Zn at 1.65 Å (3 O), In at 1.89 Å (4 O)", "other_H_Å": 4.11, "Bader_charge_e": -0.43}]}, "end_over_the_start_eV": {"r²SCAN": 0.94, "HSE06": 0.92, "DD-PBE0": 0.91, "HISS": 0.92, "HSE06, relaxed": 0.9}, "barrier_eV": {"r²SCAN": 1.16, "HSE06": 1.24, "DD-PBE0": 1.25, "HISS": 1.29, "HSE06, relaxed": 1.23}, "barrier's_range_across_methods": {"eV": 0.13, "percent_of_their_mean": 11}, "zero-point_change_eV": -0.04, "rates": {"100 °C": {"prefactor_THz": 19.0, "log10_of_the_rate_per_second": {"r²SCAN": -2.4, "HSE06": -3.4, "DD-PBE0": -3.5, "HISS": -4.2, "HSE06, relaxed": -3.4}, "range_in_decades": 1.8, "H's_rate_over_D's": 1.7}, "250 °C": {"prefactor_THz": 15.0, "log10_of_the_rate_per_second": {"r²SCAN": 2.0, "HSE06": 1.2, "DD-PBE0": 1.2, "HISS": 0.7, "HSE06, relaxed": 1.3}, "range_in_decades": 1.3, "H's_rate_over_D's": 1.5}, "400 °C": {"prefactor_THz": 13.0, "log10_of_the_rate_per_second": {"r²SCAN": 4.4, "HSE06": 3.8, "DD-PBE0": 3.8, "HISS": 3.4, "HSE06, relaxed": 3.9}, "range_in_decades": 1.0, "H's_rate_over_D's": 1.4}}}]}], "note_on_the_runs": "A run of rough relaxations has up to four, with the time of all and the steps of the longest.", "run_times": ["rough r²SCAN relaxations of a search, in our DFT code, 24 runs (163 atoms): 289 to 703 s each on 8 vCPUs (AMD EPYC).", "rough r²SCAN bands, with their saddles and descents, in our DFT code, 26 runs (163 atoms): 96 to 2,451 s each on 8 vCPUs (AMD EPYC, Intel Xeon).", "r²SCAN saddle search and single point, in our DFT code, 4 runs (163 atoms): 266 to 321 s each on 8 vCPUs (AMD EPYC).", "single points in HSE06, DD-PBE0, HISS, with the search for lower states, in our DFT code, 6 runs (163 atoms): 38 to 97 s each on one H200.", "HSE06 saddle search and single point, in our DFT code, 3 runs (163 atoms): 26 to 32 s each on one H200.", "r²SCAN relaxation and single point, in our DFT code, 3 runs (163 atoms): 223 to 324 s each on 8 vCPUs (AMD EPYC).", "HSE06 relaxation and single point, in our DFT code, 3 runs (163 atoms): 21 to 25 s each on one H200.", "the whole cell's rough r²SCAN force constants, by finite differences, in our DFT code, 4 runs (163 atoms): 171 to 192 s each on one H200."]}